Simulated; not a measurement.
{"property": "local vibrational modes of a defect", "host": "monoclinic HfO₂", "formula": "HfO2", "defect": "an interstitial N", "symbol": "N_i", "charge": "+2", "space_group_of_the_host": "P2_1/c", "series": ["Local modes of an interstitial atom in monoclinic HfO₂", "Local modes of N_i in monoclinic HfO₂, by charge", "Local modes of N_i(+2) across hosts"], "method": "Every value is calculated by DFT, and not measured, in the plane-wave PAW program VASP 6.6.1, and is in the meta-GGA r²SCAN unless it's under another method's name. The cell has 96 sites, on the lattice of r²SCAN in our DFT code, with one mean-value k-point, a cutoff of 500 eV and the PAW files Hf_sv_GW, N_GW_new and O_GW_new. Its charge has a uniform background, and its forces no correction for that. Each run began with a rough one in PBEsol, from neutral atoms, whose mismatch in charge can set off a BRMIX warning there. The form and spin that it starts from were the lowest at this charge in HSE06, in a search of many sites, shapes and spins in our DFT code, on an earlier build, in which this charge is stable for some Fermi levels. That leaves out states whose carrier spreads into the host's bands. Such a search misses a lower form in about 4% of cases. r²SCAN relaxed that start, and moved the light atom (N#1) by ±0.02 Å along three axes. The other force constants began as the perfect supercell's in r²SCAN, with guessed springs for new bonds. Those that a local mode needs were then calculated, by further moves along it, until at least 95% of it lay along calculated moves. That analysis is by our own code. To compare methods, the screened hybrid HSE06 and the GGAs PBEsol and RPBE were each set to relax the defect in that cell, and to move it there along the highest of those modes, up to three (only the highest of a degenerate set), allowing for a small change in their shape. All keep that one lattice. Each method's own would change its values. There is no dispersion term, spin–orbit coupling, temperature or zero-point expansion of the lattice.", "lab_check": "For modes of heavier atoms, r²SCAN passed a check against 45 measured lines in semiconductors, with none in an oxide. It found no mode for one. Its harmonic values of the rest were 2.0% off on average and 9% at worst, and its changes between defects in one host were 8% off, with the right sign in 269 of the 270 that were over 3%. HSE06 was about 2% off, and PBEsol and RPBE 3 to 4% too low. Over both H and heavier atoms, 45 isotope shifts were 4.6% off. Most of the measured lines were read in abstracts, reviews and tables, and no mode in a gap of the host's bands was among them.", "known_error": "In 95 defects in oxides, nitrides and other crystals with wide gaps, a cell of about twice this size changed local modes by 0.5% on average and 2.6% at most, but for one that relaxed otherwise. A 2×2×2 k-mesh changed those of about 120 defects by 0.2% on average and 3% at most. Harder PAW files at 950 eV changed 115 defects' modes by 0.5% on average and 7% at most. Moving every atom changed three defects' by at most 0.2%. A mode near a band's edge can count as local in one cell and not in another, and one can be missed if it's weakly localised, above all in a gap, or if it lies mostly on a displaced neighbour. Under 1,000 cm⁻¹ HSE06's values, which come from its forces, are now and then rough. ", "definitions": "A local mode here lies outside the perfect crystal's phonon bands (over 1% above their top, or in a gap and 2.5% clear of them), and has at least 30% of its kinetic energy on the light atoms and their neighbours. The defect's other atoms may have modes of their own, which are given apart, and only where they were calculated and lie over 2% above the bands. The point group is that of the atoms within about 3 Å of the defect, to 0.05 Å. Modes that it makes degenerate are given as one, at their mean, since the cell's shape and its k-points can split them, and can lower the point group too. Wavenumbers are harmonic unless they're called anharmonic, and are for each element's commonest isotope. Whether a mode shows in infrared absorption or Raman scattering isn't calculated. A light atom's force constants and own wavenumbers are with every other atom held, along its three principal axes, and aren't lines of a spectrum. Its quartiles are those of the wavenumbers among which its kinetic energy along that axis is shared once all atoms move. Inside the host's bands these are rough, since they rest mostly on the perfect crystal's force constants, and are no sharp lines. A small v is a vacancy.", "structure_in_r²SCAN": {"shape": "One N lies between the sites, with 2 O at 1.36 to 1.38 Å and 4 Hf at 2.41 to 2.94 Å.", "point_group": "C1", "atoms_Å": {"N#1": "0.000 0.000 0.000", "O#2": "0.305 -0.870 -1.005", "O#3": "0.636 1.196 -0.260", "Hf#4": "-1.270 -0.387 2.015", "Hf#5": "2.333 0.007 -1.091", "Hf#6": "-0.949 -2.697 -0.501", "Hf#7": "-1.032 2.688 -0.576"}, "largest_force_left_eV/Å": 0.009}, "electrons_in_r²SCAN": {"net_spin_μB": 1, "moments_in_the_atoms'_spheres_μB": {"N#1": 0.56, "O#2": 0.12, "O#3": 0.09}, "least_gap_within_one_spin_at_the_k_point_eV": 2.83, "energies_of_other_net_spins_above_it_unrelaxed_eV": {"3 μB": 4.78}}, "top_of_the_host's_phonon_bands_in_r²SCAN": "820 cm⁻¹, from the force constants of a perfect cell of 144 sites. Those lack the long-range field of the longest longitudinal optical waves, which may lie higher, or in a gap. Without that field a gap among the optical bands can also close, and a mode in it then isn't listed.", "local_modes": [{"r²SCAN_wavenumber_cm⁻¹": 1090, "degeneracy": 1, "lies": "33% above the host's phonon bands", "shares_of_its_kinetic_energy": {"N#1": 0.63, "O#2": 0.23, "O#3": 0.14}, "moves_for_a_longest_of_1": {"N#1": "-0.57 -0.07 0.82", "O#2": "0.19 -0.24 -0.47", "O#3": "0.23 0.31 -0.20"}, "changes_of_bonds_with_those_moves": {"N#1–O#2": 1.23, "N#1–O#3": 0.89, "N#1–Hf#4": -1.0, "N#1–Hf#5": 0.87, "N#1–Hf#6": -0.11}, "isotopes_in_r²SCAN": [{"change": "¹⁵N in place of ¹⁴N at N#1", "wavenumber_cm⁻¹": 1067, "shift_cm⁻¹": -23.0}], "by_method_cm⁻¹": {"r²SCAN": 1090, "HSE06": 1169, "PBEsol": 1075, "RPBE": 1058}, "methods'_range_as_%_of_their_mean": 10.1}, {"r²SCAN_wavenumber_cm⁻¹": 918, "degeneracy": 1, "lies": "12% above the host's phonon bands", "motion": "N#1 moves to and fro between O#2 and O#3, lengthening one distance as it shortens the other: an asymmetric stretch.", "shares_of_its_kinetic_energy": {"N#1": 0.61, "O#3": 0.19, "O#2": 0.13}, "moves_for_a_longest_of_1": {"N#1": "-0.20 -0.96 -0.21", "O#2": "-0.03 0.33 0.28", "O#3": "0.21 0.47 -0.10"}, "changes_of_bonds_with_those_moves": {"N#1–O#2": -1.15, "N#1–O#3": 1.4, "N#1–Hf#6": -1.0, "N#1–Hf#7": 0.77}, "isotopes_in_r²SCAN": [{"change": "¹⁵N in place of ¹⁴N at N#1", "wavenumber_cm⁻¹": 900, "shift_cm⁻¹": -18.6}], "by_method_cm⁻¹": {"r²SCAN": 918, "HSE06": 1031, "PBEsol": 927, "RPBE": 889}, "methods'_range_as_%_of_their_mean": 15.0}], "light_atoms_in_r²SCAN": [{"atom": "N#1", "neighbours_Å": {"O#2": 1.364, "O#3": 1.379, "Hf#4": 2.413, "Hf#5": 2.576, "Hf#6": 2.903, "Hf#7": 2.937}, "principal_axes": [{"axis": "0.58 0.09 -0.81", "force_constant_eV/Å²": 41.9, "own_wavenumber_cm⁻¹": 902, "quartiles_cm⁻¹": [370, 1090, 1090]}, {"axis": "-0.16 -0.96 -0.22", "force_constant_eV/Å²": 29.2, "own_wavenumber_cm⁻¹": 753, "quartiles_cm⁻¹": [320, 920, 920]}, {"axis": "0.80 -0.26 0.54", "force_constant_eV/Å²": 4.59, "own_wavenumber_cm⁻¹": 299, "quartiles_cm⁻¹": [220, 240, 330]}]}], "bonds_by_method_Å": {"mean from N#1 to O#2 and O#3": {"r²SCAN": 1.372, "HSE06": 1.35, "PBEsol": 1.369, "RPBE": 1.382}}, "host_crystal": {"primitive_cell_Å": ["5.1136 0.0000 -0.0068", "0.0000 5.1816 0.0000", "-0.8647 0.0000 5.2237"], "supercell_matrices": {"96 sites": [[0, 0, -2], [2, 0, 1], [-1, -2, 0]]}}, "run_times": ["r²SCAN relaxation, force constants and local modes, in VASP, in the small cell (97 atoms): 4,436 s on 32 vCPUs (AMD EPYC).", "HSE06 relaxation and displacements, in VASP, in the small cell (97 atoms): 9,112 s on 32 vCPUs (AMD EPYC).", "PBEsol relaxation and displacements, in VASP, in the small cell (97 atoms): 1,672 s on 32 vCPUs (AMD EPYC).", "RPBE relaxation and displacements, in VASP, in the small cell (97 atoms): 1,762 s on 32 vCPUs (AMD EPYC).", "r²SCAN single point at another spin, in VASP, in the small cell (97 atoms): 310 s on 32 vCPUs (AMD EPYC)."]}